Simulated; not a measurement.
{"series": "The size of an interstitial Si in crystals with a gap, at the charge +4", "what_changes": "the host", "about": "These values are gathered from the members' own records, and the series may have further members that aren't given here. A pair of members is compared in the methods that have both. The methods disagree on it if two put it in opposite orders, each by more than any stated margin, and it's otherwise too close to tell if one is within that margin. Signs are counted likewise. A percentage is null where the mean size is within the margin. Agreement between methods doesn't show that they're right.", "quantities": [{"quantity": "the relaxation volume with the Fermi level tied to the conduction band's edge, in Å³", "methods_and_checks": ["Plane-wave PAW DFT, from supercells' stresses, with each method on its own lattice. Against measurements, and as a share of their mean size, HSE06 missed the volumes of 12 dopants in Si, Ge, GaAs and diamond by 20% on average, the pressure shifts of 16 levels in Si, Ge, GaAs and InP by 19%, and the traceless dipoles of 6 defects in Si and diamond by 26%, with every clear sign right. Most of those levels' shifts are largely the band's own. No other host was checked, and so no oxide or nitride."], "members": [{"member": "3C-SiC", "HSE06": 7.8, "DD-r²SCAN": 8.2, "r²SCAN": 8.3}, {"member": "α-quartz", "note": "The search had doubts of its own about this state, such as a rearranged host or a poor fit to a point charge. This volume probably depends on the supercell. The stress and the energies under pressure disagree on this volume."}]}]}